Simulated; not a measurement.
{"material": "Pm-3m BaMoO₃(100) on C2/m Sc₂Si₂O₇(110)", "family": "metals on semiconductors and insulators", "design": {"substrate": "Sc2Si2O7", "film": "BaMoO3", "fit": 1}, "method": "One abrupt interface between two stoichiometric slabs in vacuum, at 0 K, with the film strained to the substrate. Indices are on the axes of each space group's standard setting. Each crystal was relaxed beforehand in r²SCAN+rVV10 in VASP. The learned potential PET-MAD ranked its faces and endings, and with D3 chose the arrangement, and but for magnetic metals and some other magnets set the film's thinning and inner displacements and each slab's far face, which DFT holds as they are. r²SCAN+rVV10 in our DFT code (PAW, 480 eV, dipole correction) relaxed up to 6 Å on each side of the interface, and the same atoms of each slab alone, for up to three pairs of endings. The values are those of the pair with the highest work of separation less the cost of its two cuts, which is the potential's less what the bare slabs gain in DFT. Band edges are those of the unstrained bulk crystals in HSE06, plus any spin–orbit shift from r²SCAN in VASP, lined up by the atoms' potentials in each slab's middle, and followed to the interface along any field there.", "check_against_measurements": {"summary": "The barriers were compared with published measurements on 249 pairs, whatever face was measured and with a pair's two barriers related by its measured gap, and were 0.45 eV off for electrons and 0.53 for holes (root mean square), with the largest misses on wide gaps. Their differences between two substrates under one metal beat predicting none, though for electrons only narrowly without the gaps of over 5 eV, but those between two metals on one substrate didn't: they were 0.44 eV off against 0.38, though 70% of those measured at 0.2 eV or more had the right sign. The works were compared with those of 62 pairs, mostly from liquid drops on ceramics or glass and then raised by 28% (the median by which the solid metals' calculated surface energies exceed their liquids' measured surface tensions), and were 0.76 J/m² too high on average, most of all on nitrides, SiC and diamond, and their differences were worse than predicting none (1.04 against 0.54 J/m²). The dipole is unchecked. Where two metals' barriers were calculated to differ by 0.65 eV or more, the measured difference was typically a third of that, so a ranking of metals is the calculation's, and may not hold in real contacts. The 25 electron barriers that were calculated at 0.6 eV or less, with 1.5 eV or more for holes, were 0.5 eV too low on average. About a fifth of the library was added after this comparison: most of its magnets, ordered alloys and semimetals, every crystal of over 24 atoms, and those with Pr, Nd or a noble gas. Eleven electron barriers with those metals, seven of them Cr's, were then 0.77 eV off, or 0.43 without Cr on BN, which was 2.2 eV too low. Three more were stopped unfinished.", "properties": {"electron barrier": {"bar": "missed, with an error in a change of substrate of 0.63 eV, against a bar of 0.40 and 1.31 for predicting no change", "least_change_taken_as_resolved": "0.65 eV"}, "hole barrier": {"bar": "missed, with an error in a change of substrate of 0.80 eV, against a bar of 0.40 and 1.71 for predicting no change", "least_change_taken_as_resolved": "0.8 eV"}}, "failed": {"a barrier's change between two metals on one substrate": "an error of 0.44 eV, against a bar of 0.40 and 0.38 for predicting no change", "work of separation": "an error in a change of 1.04 J/m², against a bar of 0.45 and 0.54 for predicting no change"}}, "known_limit": "Against measurements of liquid metals on crystals with a gap, this method's works of separation did worse than predicting no change. They are those of ideal, clean faces, and can be many times the measured ones, above all on diamond, SiC and nitrides.", "warnings": ["Nothing tests how far the two crystals would react in time, or whether this interface could be grown. Other faces, endings or oxygen contents can give very different values."], "caution": "Some of these results are doubtful; see the notes after them.", "substrate": {"formula": "Sc2Si2O7", "space_group": "C2/m", "lattice_lengths_A": [6.513, 8.496, 4.681], "face": "(110)", "cells_in_the_ending": 1, "outer_planes_before_relaxing": "O₂, Sc at 0.4 Å, Si at 0.9 Å, O at 1.6 Å", "on_the_relaxed_bare_face": "each element's outermost atom lies at a depth of 0.0 Å for O, 0.7 Å for Sc and 0.9 Å for Si", "hse06_gap_eV": 6.39, "r2scan_rvv10_gap_without_spin_orbit_coupling_eV": 4.94, "spin_orbit_coupling_included": false, "bare_ionisation_energy_eV": 8.66, "bare_electron_affinity_eV": 2.28}, "film": {"formula": "BaMoO3", "space_group": "Pm-3m", "lattice_lengths_A": [4.03, 4.03, 4.03], "face": "(100)", "cells_in_the_ending": 1, "outer_planes_before_relaxing": "MoO₂, BaO at 2.0 Å", "on_the_relaxed_bare_face": "each element's outermost atom lies at a depth of 0.0 Å for O, 0.1 Å for Mo and 1.9 Å for Ba", "note": "The lattice lengths are the unstrained crystal's, and the bare levels the strained film's.", "bare_work_function_eV": 3.34}, "fit": "6 cells of BaMoO₃(100) on 4 of Sc₂Si₂O₇(110), with [01-2] along [001], in 99.3 Å² and 266 atoms; the film is strained by +4.7% and −2.7% in the plane and −0.4% along its normal", "values": {"electron_barrier_eV": 1.66, "hole_barrier_eV": 4.72, "work_of_separation_J_per_m2": 1.12, "shortest_distance_across_A": 2.07, "interface_dipole_eV": -0.6}, "standard_errors": {}, "definitions": {"electron_barrier_eV": "The substrate's conduction edge less the Fermi level.", "hole_barrier_eV": "The Fermi level less the substrate's valence edge.", "work_of_separation_J_per_m2": "The energy to part the interface into two relaxed slabs, with the film still strained.", "shortest_distance_across_A": "The shortest distance between an atom of the substrate and one of the film.", "interface_dipole_eV": "How far joining raises the film's levels against the substrate's, from where a common vacuum level puts them."}, "search": ["the learned potential PET-MAD, with D3's dispersion, relaxed 32 placings of 2 pairs of endings, and has a work of separation of 1.24 J/m² for this one", "Sc₂Si₂O₇ ends, before relaxing and in one cell of its face, in O₂, Sc at 0.4 Å, Si at 0.9 Å, O at 1.6 Å", "BaMoO₃ ends, before relaxing and in one cell of its face, in MoO₂, BaO at 2.0 Å"], "other_endings": ["in the same DFT with BaMoO₃ ending in BaO, MoO₂ at 2.0 Å, which ranks 0.60 J/m² behind: electron barrier 0.60 eV, hole barrier 5.79 eV, dipole −2.05 eV and work of separation 0.51 J/m², with a bare work function of 0.82 eV for BaMoO₃ and Ba–O nearest across (its joined cell's furthest atom, of O, moved 0.56 Å; less sure, for charge in r²SCAN's own bands)"], "bonding": "shortest distance across 2.07 Å (O–Sc, the film's atom first); contacts within 1.17 times their covalent radii and 0.7 Å of both atoms' shortest: O–Sc 3.0 per nm² at 2.07–2.26 Å, Mo–O 6.0 per nm² at 2.09–2.27 Å, Mo–Sc 1.0 per nm² at 2.73 Å", "structure": {"cell_A": [[-9.362, 0.0, 0.0], [-3.248, -10.609, 0.0], [0.0, 0.0, 44.8]], "symbols": "O O Sc Si O O O Si Sc O O O O Sc Si O O O Si Sc O O O O Sc Si O O O Si Sc O O O O Sc Si O O O Si Sc O O O O Sc Si O O O Si Sc O O O O Sc Si O O O Si Sc O O O O Sc Si O O O Si Sc O O O O Sc Si O O O Si Sc O O O O Sc Si O O O Si Sc O O O O Sc Si O O O Si Sc O O O O Sc Si O O O Si Sc O O O O Sc Si O O O Si Sc O O O O Sc Si O O O Si Sc O O O O Sc Si O O O Si Sc O O O O Sc Si O O O Si Sc O O O O Sc Si O O O Si Sc O O Ba O Mo O O Ba O Mo O O Ba O Mo O O Ba O Mo O O Ba O Mo O O Ba O Mo O O Ba O Mo O O Ba O Mo O O Ba O Mo O O Ba O Mo O O Ba O Mo O O Ba O Mo O O Ba O Mo O O Ba O Mo O O Ba O Mo O O Ba O Mo O O Ba O Mo O O Ba O Mo O O", "substrate_atoms": 176, "positions_from_the_learned_potential_A": [[-6.02, -5.02, 6.99], [-9.04, -2.71, 6.75], [-7.62, -1.47, 7.43], [-5.26, -3.74, 7.63], [-6.37, -2.75, 8.4], [-4.3, -4.29, 8.84], [-8.26, -1.16, 9.29], [-12.4, -10.59, 9.98], [-6.85, -2.42, 10.42], [-5.73, -0.65, 10.76], [-7.51, -4.33, 10.93], [-5.45, -3.17, 11.91], [-7.99, -1.5, 11.91], [-6.11, -5.11, 12.34], [-4.52, -2.15, 12.78], [-5.45, -1.03, 13.52], [-8.45, -3.0, 13.92], [-6.78, -4.97, 14.32], [-7.7, -3.85, 15.06], [-6.11, -0.89, 15.49], [-4.24, -4.5, 15.92], [-6.78, -2.83, 15.92], [-4.74, -1.67, 17.0], [-7.27, -0.0, 17.0], [-5.4, -3.6, 17.43], [-8.49, -0.65, 17.86], [-8.7, -4.83, 18.61], [-7.74, -1.5, 19.01], [-6.06, -3.47, 19.41], [-6.99, -2.35, 20.15], [-4.68, -4.7, 20.58], [-8.2, -2.98, 21.06], [-6.08, -1.35, 21.05], [-8.7, -0.14, 22.18], [-5.72, -3.86, 22.19], [-4.65, -2.07, 22.52], [-6.76, -4.82, 23.0], [-7.6, -3.86, 24.02], [-10.37, -10.2, 24.31], [-5.31, -1.66, 24.56], [-6.22, -0.51, 25.3], [-8.43, -3.2, 25.61], [-7.41, -1.32, 26.1], [-5.52, -4.54, 25.97], [-10.7, -5.02, 6.99], [-4.36, -2.71, 6.75], [-2.94, -1.47, 7.43], [-9.94, -3.74, 7.63], [-1.69, -2.75, 8.4], [-8.98, -4.29, 8.84], [-3.58, -1.16, 9.29], [-7.72, -10.59, 9.98], [-2.17, -2.42, 10.42], [-1.05, -0.65, 10.76], [-2.83, -4.33, 10.93], [-10.13, -3.17, 11.91], [-3.3, -1.5, 11.91], [-10.8, -5.11, 12.34], [-9.2, -2.15, 12.78], [-0.77, -1.03, 13.52], [-3.77, -3.0, 13.92], [-2.1, -4.97, 14.32], [-3.02, -3.85, 15.06], [-1.43, -0.89, 15.49], [-8.92, -4.5, 15.92], [-2.1, -2.83, 15.92], [-9.42, -1.67, 17.0], [-2.59, -0.0, 17.0], [-10.08, -3.6, 17.43], [-3.81, -0.65, 17.86], [-4.02, -4.83, 18.61], [-3.06, -1.5, 19.01], [-1.38, -3.47, 19.41], [-2.31, -2.35, 20.15], [-9.36, -4.7, 20.58], [-3.49, -2.98, 21.06], [-1.35, -1.34, 21.01], [-4.05, -0.16, 21.98], [-10.47, -3.9, 22.29], [-9.4, -2.08, 22.43], [-2.46, -4.5, 23.01], [-3.4, -3.38, 23.75], [-2.54, -0.51, 23.88], [-9.72, -2.03, 24.47], [-1.5, -0.96, 25.06], [-4.15, -2.99, 25.66], [-2.39, -1.95, 26.03], [-9.61, -4.94, 26.01], [-5.3, -10.32, 6.99], [-8.33, -8.01, 6.75], [-6.9, -6.77, 7.43], [-4.54, -9.04, 7.63], [-5.65, -8.05, 8.4], [-3.58, -9.6, 8.84], [-7.54, -6.47, 9.29], [-8.43, -5.28, 9.98], [-6.13, -7.72, 10.42], [-5.01, -5.95, 10.76], [-6.8, -9.63, 10.93], [-4.74, -8.48, 11.91], [-7.27, -6.81, 11.91], [-5.4, -10.41, 12.34], [-3.81, -7.45, 12.78], [-4.74, -6.33, 13.52], [-7.74, -8.3, 13.92], [-6.06, -10.28, 14.32], [-6.99, -9.16, 15.06], [-5.4, -6.2, 15.49], [-3.53, -9.8, 15.92], [-6.06, -8.13, 15.92], [-4.02, -6.98, 17.0], [-6.55, -5.31, 17.0], [-4.68, -8.91, 17.43], [-7.77, -5.95, 17.86], [-7.98, -10.14, 18.61], [-7.02, -6.8, 19.01], [-5.34, -8.78, 19.41], [-6.27, -7.66, 20.15], [-3.96, -10.0, 20.58], [-7.46, -8.35, 20.98], [-5.32, -6.64, 20.98], [-7.76, -5.54, 21.93], [-5.11, -9.15, 22.23], [-4.02, -7.35, 22.48], [-6.38, -9.86, 22.99], [-7.31, -8.76, 23.74], [-5.73, -5.95, 23.79], [-4.24, -7.06, 25.85], [-5.57, -6.14, 25.47], [-8.28, -8.07, 25.56], [-6.87, -6.85, 26.01], [-4.03, -10.27, 25.58], [-9.98, -10.32, 6.99], [-3.64, -8.01, 6.75], [-2.22, -6.77, 7.43], [-9.23, -9.04, 7.63], [-10.33, -8.05, 8.4], [-8.26, -9.6, 8.84], [-2.86, -6.47, 9.29], [-3.75, -5.28, 9.98], [-10.81, -7.72, 10.42], [-9.69, -5.95, 10.76], [-11.48, -9.63, 10.93], [-9.42, -8.48, 11.91], [-2.59, -6.81, 11.91], [-10.08, -10.41, 12.34], [-8.49, -7.45, 12.78], [-9.42, -6.33, 13.52], [-3.06, -8.3, 13.92], [-10.74, -10.28, 14.32], [-11.67, -9.16, 15.06], [-10.08, -6.2, 15.49], [-8.21, -9.8, 15.92], [-10.74, -8.13, 15.92], [-8.7, -6.98, 17.0], [-1.87, -5.31, 17.0], [-9.36, -8.91, 17.43], [-3.09, -5.95, 17.86], [-3.3, -10.14, 18.61], [-2.34, -6.8, 19.01], [-10.02, -8.78, 19.41], [-10.95, -7.66, 20.15], [-8.65, -10.0, 20.58], [-2.84, -8.28, 21.01], [-10.01, -6.61, 21.0], [-3.29, -5.47, 21.99], [-9.82, -9.08, 22.09], [-8.58, -7.4, 22.37], [-11.09, -9.6, 22.97], [-2.68, -8.44, 23.62], [-2.08, -5.53, 24.21], [-8.96, -6.62, 24.12], [-10.19, -6.12, 25.03], [-2.86, -8.69, 25.78], [-10.45, -7.53, 25.8], [-8.42, -10.1, 26.05], [-5.19, -1.44, 37.95], [-6.0, -4.1, 38.05], [-6.0, -4.1, 36.06], [-7.02, -2.33, 36.07], [-4.17, -3.21, 36.07], [-5.19, -1.44, 34.02], [-6.0, -4.1, 34.03], [-6.0, -4.12, 32.04], [-7.02, -2.33, 32.05], [-4.17, -3.22, 32.06], [-5.15, -1.53, 30.08], [-6.01, -4.1, 30.08], [-6.03, -4.16, 28.08], [-7.04, -2.46, 28.23], [-4.19, -3.13, 27.79], [-8.85, -3.21, 37.95], [-9.66, -5.87, 38.05], [-9.66, -5.86, 36.06], [-1.32, -4.1, 36.07], [-7.83, -4.98, 36.07], [-8.85, -3.21, 34.02], [-9.66, -5.86, 34.03], [-9.67, -5.89, 32.02], [-1.32, -4.09, 32.05], [-7.84, -5.0, 32.04], [-8.84, -3.21, 30.11], [-9.68, -5.88, 30.04], [-9.76, -5.61, 28.05], [-1.32, -3.95, 28.16], [-7.9, -4.95, 28.08], [-3.15, -4.98, 37.95], [-3.96, -7.63, 38.05], [-3.96, -7.63, 36.06], [-4.98, -5.86, 36.07], [-2.13, -6.75, 36.07], [-3.15, -4.98, 34.02], [-3.96, -7.63, 34.03], [-3.96, -7.63, 32.03], [-4.98, -5.87, 32.04], [-2.14, -6.74, 32.04], [-3.18, -4.93, 30.02], [-3.89, -7.64, 30.04], [-4.04, -7.49, 28.02], [-5.03, -5.8, 28.22], [-2.22, -6.53, 28.07], [-6.81, -6.75, 37.95], [-7.62, -9.4, 38.05], [-7.62, -9.4, 36.06], [-8.64, -7.63, 36.07], [-5.79, -8.52, 36.07], [-6.81, -6.75, 34.02], [-7.62, -9.4, 34.03], [-7.62, -9.4, 32.02], [-8.64, -7.64, 32.03], [-5.78, -8.51, 32.03], [-6.89, -6.8, 29.9], [-7.59, -9.4, 30.04], [-7.75, -9.63, 28.08], [-8.57, -7.87, 27.86], [-5.61, -8.5, 28.06], [-10.47, -8.52, 37.95], [-8.04, -0.56, 38.05], [-8.04, -0.56, 36.06], [-2.94, -9.4, 36.07], [-9.45, -10.28, 36.07], [-10.48, -8.52, 34.02], [-8.04, -0.56, 34.03], [-8.04, -0.53, 32.03], [-2.94, -9.38, 32.05], [-9.46, -10.28, 32.03], [-10.53, -8.48, 29.85], [-8.12, -0.53, 30.07], [-7.96, -0.73, 28.09], [-12.1, -9.31, 27.82], [-9.45, -10.48, 28.29], [-4.77, -10.28, 37.95], [-2.34, -2.33, 38.05], [-2.34, -2.33, 36.06], [-3.36, -0.56, 36.07], [-0.51, -1.44, 36.07], [-4.78, -10.28, 34.02], [-2.34, -2.33, 34.03], [-2.33, -2.31, 32.05], [-3.35, -0.55, 32.05], [-0.5, -1.43, 32.07], [-4.71, -10.23, 29.95], [-2.32, -2.3, 30.08], [-2.23, -2.22, 28.09], [-3.33, -0.56, 28.14], [-9.76, -1.46, 28.02]], "relaxed_positions_A": [[-6.02, -5.02, 6.99], [-9.04, -2.71, 6.75], [-7.62, -1.47, 7.43], [-5.26, -3.74, 7.63], [-6.37, -2.75, 8.4], [-4.3, -4.29, 8.84], [-8.26, -1.16, 9.29], [-12.4, -10.59, 9.98], [-6.85, -2.42, 10.42], [-5.73, -0.65, 10.76], [-7.51, -4.33, 10.93], [-5.45, -3.17, 11.91], [-7.99, -1.5, 11.91], [-6.11, -5.11, 12.34], [-4.52, -2.15, 12.78], [-5.45, -1.03, 13.52], [-8.45, -3.0, 13.92], [-6.78, -4.97, 14.32], [-7.7, -3.85, 15.06], [-6.11, -0.89, 15.49], [-4.24, -4.5, 15.92], [-6.78, -2.83, 15.92], [-4.74, -1.67, 17.0], [-7.27, -0.0, 17.0], [-5.4, -3.6, 17.43], [-8.49, -0.65, 17.86], [-8.7, -4.83, 18.61], [-7.74, -1.5, 19.01], [-6.06, -3.47, 19.41], [-6.99, -2.35, 20.15], [-4.68, -4.7, 20.58], [-8.21, -2.99, 21.04], [-6.07, -1.35, 21.03], [-8.7, -0.14, 22.15], [-5.73, -3.85, 22.16], [-4.64, -2.08, 22.54], [-6.77, -4.8, 22.99], [-7.63, -3.84, 23.98], [-10.34, -10.22, 24.25], [-5.3, -1.67, 24.53], [-6.23, -0.53, 25.27], [-8.43, -3.19, 25.62], [-7.41, -1.33, 26.05], [-5.5, -4.54, 25.92], [-10.7, -5.02, 6.99], [-4.36, -2.71, 6.75], [-2.94, -1.47, 7.43], [-9.94, -3.74, 7.63], [-1.69, -2.75, 8.4], [-8.98, -4.29, 8.84], [-3.58, -1.16, 9.29], [-7.72, -10.59, 9.98], [-2.17, -2.42, 10.42], [-1.05, -0.65, 10.76], [-2.83, -4.33, 10.93], [-10.13, -3.17, 11.91], [-3.3, -1.5, 11.91], [-10.8, -5.11, 12.34], [-9.2, -2.15, 12.78], [-0.77, -1.03, 13.52], [-3.77, -3.0, 13.92], [-2.1, -4.97, 14.32], [-3.02, -3.85, 15.06], [-1.43, -0.89, 15.49], [-8.92, -4.5, 15.92], [-2.1, -2.83, 15.92], [-9.42, -1.67, 17.0], [-2.59, -0.0, 17.0], [-10.08, -3.6, 17.43], [-3.81, -0.65, 17.86], [-4.02, -4.83, 18.61], [-3.06, -1.5, 19.01], [-1.38, -3.47, 19.41], [-2.31, -2.35, 20.15], [-9.36, -4.7, 20.58], [-3.49, -2.99, 21.04], [-1.34, -1.35, 21.0], [-4.05, -0.16, 21.95], [-10.48, -3.9, 22.26], [-9.39, -2.09, 22.44], [-2.46, -4.5, 22.99], [-3.4, -3.39, 23.73], [-2.53, -0.53, 23.83], [-9.72, -2.02, 24.46], [-1.51, -0.95, 25.04], [-4.15, -2.99, 25.69], [-2.41, -1.93, 26.01], [-9.64, -4.91, 25.96], [-5.3, -10.32, 6.99], [-8.33, -8.01, 6.75], [-6.9, -6.77, 7.43], [-4.54, -9.04, 7.63], [-5.65, -8.05, 8.4], [-3.58, -9.6, 8.84], [-7.54, -6.47, 9.29], [-8.43, -5.28, 9.98], [-6.13, -7.72, 10.42], [-5.01, -5.95, 10.76], [-6.8, -9.63, 10.93], [-4.74, -8.48, 11.91], [-7.27, -6.81, 11.91], [-5.4, -10.41, 12.34], [-3.81, -7.45, 12.78], [-4.74, -6.33, 13.52], [-7.74, -8.3, 13.92], [-6.06, -10.28, 14.32], [-6.99, -9.16, 15.06], [-5.4, -6.2, 15.49], [-3.53, -9.8, 15.92], [-6.06, -8.13, 15.92], [-4.02, -6.98, 17.0], [-6.55, -5.31, 17.0], [-4.68, -8.91, 17.43], [-7.77, -5.95, 17.86], [-7.98, -10.14, 18.61], [-7.02, -6.8, 19.01], [-5.34, -8.78, 19.41], [-6.27, -7.66, 20.15], [-3.96, -10.0, 20.58], [-7.46, -8.35, 20.96], [-5.31, -6.65, 20.97], [-7.76, -5.54, 21.91], [-5.11, -9.15, 22.2], [-4.02, -7.35, 22.51], [-6.38, -9.87, 22.97], [-7.31, -8.76, 23.72], [-5.76, -5.94, 23.75], [-4.25, -7.03, 25.79], [-5.58, -6.12, 25.44], [-8.28, -8.08, 25.6], [-6.88, -6.81, 26.0], [-4.06, -10.26, 25.57], [-9.98, -10.32, 6.99], [-3.64, -8.01, 6.75], [-2.22, -6.77, 7.43], [-9.23, -9.04, 7.63], [-10.33, -8.05, 8.4], [-8.26, -9.6, 8.84], [-2.86, -6.47, 9.29], [-3.75, -5.28, 9.98], [-10.81, -7.72, 10.42], [-9.69, -5.95, 10.76], [-11.48, -9.63, 10.93], [-9.42, -8.48, 11.91], [-2.59, -6.81, 11.91], [-10.08, -10.41, 12.34], [-8.49, -7.45, 12.78], [-9.42, -6.33, 13.52], [-3.06, -8.3, 13.92], [-10.74, -10.28, 14.32], [-11.67, -9.16, 15.06], [-10.08, -6.2, 15.49], [-8.21, -9.8, 15.92], [-10.74, -8.13, 15.92], [-8.7, -6.98, 17.0], [-1.87, -5.31, 17.0], [-9.36, -8.91, 17.43], [-3.09, -5.95, 17.86], [-3.3, -10.14, 18.61], [-2.34, -6.8, 19.01], [-10.02, -8.78, 19.41], [-10.95, -7.66, 20.15], [-8.65, -10.0, 20.58], [-2.85, -8.28, 20.99], [-10.0, -6.61, 20.97], [-3.29, -5.47, 21.97], [-9.83, -9.07, 22.06], [-8.56, -7.41, 22.38], [-11.09, -9.6, 22.95], [-2.68, -8.45, 23.6], [-2.07, -5.57, 24.16], [-8.93, -6.62, 24.12], [-10.18, -6.12, 25.02], [-2.88, -8.68, 25.83], [-10.44, -7.52, 25.8], [-8.45, -10.12, 26.03], [-5.19, -1.44, 37.93], [-6.0, -4.09, 38.02], [-6.01, -4.09, 36.03], [-7.02, -2.32, 36.05], [-4.17, -3.21, 36.05], [-5.2, -1.44, 34.0], [-6.0, -4.09, 34.01], [-6.01, -4.12, 32.05], [-7.02, -2.33, 32.04], [-4.17, -3.21, 32.06], [-5.15, -1.53, 30.07], [-6.03, -4.09, 30.07], [-6.06, -4.13, 28.03], [-7.07, -2.46, 28.17], [-4.18, -3.12, 27.8], [-8.85, -3.21, 37.93], [-9.67, -5.86, 38.02], [-9.67, -5.86, 36.03], [-1.32, -4.09, 36.05], [-7.84, -4.98, 36.05], [-8.86, -3.21, 34.0], [-9.67, -5.86, 34.01], [-9.68, -5.89, 32.02], [-1.33, -4.09, 32.04], [-7.85, -5.0, 32.03], [-8.84, -3.22, 30.12], [-9.68, -5.89, 30.03], [-9.76, -5.59, 28.02], [-1.32, -3.96, 28.14], [-7.92, -4.93, 28.04], [-3.15, -4.98, 37.93], [-3.97, -7.63, 38.02], [-3.97, -7.63, 36.03], [-4.99, -5.86, 36.05], [-2.14, -6.74, 36.05], [-3.16, -4.98, 34.0], [-3.97, -7.63, 34.01], [-3.95, -7.62, 32.03], [-4.98, -5.86, 32.03], [-2.14, -6.74, 32.03], [-3.19, -4.93, 30.0], [-3.9, -7.64, 30.04], [-4.04, -7.48, 28.0], [-5.04, -5.78, 28.23], [-2.24, -6.54, 28.04], [-6.82, -6.74, 37.93], [-7.63, -9.4, 38.02], [-7.63, -9.4, 36.03], [-8.65, -7.63, 36.05], [-5.8, -8.51, 36.05], [-6.82, -6.74, 34.0], [-7.63, -9.4, 34.01], [-7.63, -9.39, 32.01], [-8.66, -7.65, 32.02], [-5.79, -8.5, 32.02], [-6.89, -6.79, 29.88], [-7.58, -9.39, 30.04], [-7.75, -9.66, 28.06], [-8.56, -7.9, 27.84], [-5.56, -8.5, 28.0], [-10.48, -8.51, 37.93], [-8.04, -0.56, 38.02], [-8.04, -0.56, 36.03], [-2.95, -9.4, 36.05], [-9.46, -10.28, 36.05], [-10.48, -8.51, 34.0], [-8.04, -0.55, 34.01], [-8.04, -0.54, 32.04], [-2.94, -9.38, 32.06], [-9.46, -10.29, 32.02], [-10.54, -8.48, 29.83], [-8.15, -0.54, 30.07], [-7.97, -0.75, 28.07], [-12.05, -9.35, 27.79], [-9.45, -10.5, 28.3], [-4.78, -10.28, 37.93], [-2.34, -2.33, 38.02], [-2.34, -2.32, 36.03], [-3.36, -0.56, 36.05], [-0.51, -1.44, 36.05], [-4.78, -10.28, 34.0], [-2.34, -2.32, 34.01], [-2.34, -2.3, 32.04], [-3.36, -0.55, 32.03], [-0.51, -1.42, 32.06], [-4.7, -10.22, 29.94], [-2.33, -2.29, 30.08], [-2.22, -2.24, 28.07], [-3.33, -0.54, 28.12], [-9.76, -1.47, 28.01]], "largest_force_eV_per_A": 0.045}, "notes_on_the_results": {"warnings": ["The joined cell has rearranged, moving an atom of O in Sc₂Si₂O₇ by 1.4 Å, and another search could end elsewhere."]}, "run_times": ["structure search with the learned potential PET-MAD and D3 (266 atoms): 1,003 s on 16 vCPUs (AMD EPYC).", "r²SCAN+rVV10 potentials and edges of a bulk crystal in our DFT code (11 atoms): 5 s on 16 vCPUs (AMD EPYC).", "HSE06 band edges of a bulk crystal in our DFT code (11 atoms): 7 s on 16 vCPUs (AMD EPYC).", "r²SCAN+rVV10 relaxation of a slab in our DFT code, 5 runs (90 to 266 atoms): 42 to 1,083 s each on 16 vCPUs (AMD EPYC).", "r²SCAN+rVV10 single point of a slab in our DFT code (266 atoms): 2,491 s on 60 vCPUs (Intel Xeon).", "r²SCAN+rVV10 single point of a slab in our DFT code, 2 runs (90 to 176 atoms): 56 to 203 s each on 16 vCPUs (AMD EPYC).", "r²SCAN+rVV10 single point of a slab in our DFT code (90 atoms): 346 s on 16 vCPUs (AMD EPYC).", "r²SCAN+rVV10 single point of a slab in our DFT code (266 atoms): 673 s on 60 vCPUs (Intel Xeon)."]}